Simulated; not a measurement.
{"material": "I4₁md TaAs(101) on P2₁/c SrBiO₃(10-1)", "family": "metals on semiconductors and insulators", "design": {"substrate": "SrBiO3", "film": "TaAs", "fit": 1}, "method": "One abrupt interface between two stoichiometric slabs in vacuum, at 0 K, with the film strained to the substrate. Indices are on the axes of each space group's standard setting. Each crystal was relaxed beforehand in r²SCAN+rVV10 in VASP. The learned potential PET-MAD ranked its faces and endings, and with D3 chose the arrangement, and but for magnetic metals and some other magnets set the film's thinning and inner displacements and each slab's far face, which DFT holds as they are. r²SCAN+rVV10 in our DFT code (PAW, 480 eV, dipole correction) relaxed up to 6 Å on each side of the interface, and the same atoms of each slab alone, for up to three pairs of endings. The values are those of the pair with the highest work of separation less the cost of its two cuts, which is the potential's less what the bare slabs gain in DFT. Band edges are those of the unstrained bulk crystals in HSE06, plus any spin–orbit shift from r²SCAN in VASP, lined up by the atoms' potentials in each slab's middle, and followed to the interface along any field there.", "check_against_measurements": {"summary": "The barriers were compared with published measurements on 249 pairs, whatever face was measured and with a pair's two barriers related by its measured gap, and were 0.45 eV off for electrons and 0.53 for holes (root mean square), with the largest misses on wide gaps. Their differences between two substrates under one metal beat predicting none, though for electrons only narrowly without the gaps of over 5 eV, but those between two metals on one substrate didn't: they were 0.44 eV off against 0.38, though 70% of those measured at 0.2 eV or more had the right sign. The works were compared with those of 62 pairs, mostly from liquid drops on ceramics or glass and then raised by 28% (the median by which the solid metals' calculated surface energies exceed their liquids' measured surface tensions), and were 0.76 J/m² too high on average, most of all on nitrides, SiC and diamond, and their differences were worse than predicting none (1.04 against 0.54 J/m²). The dipole is unchecked. Where two metals' barriers were calculated to differ by 0.65 eV or more, the measured difference was typically a third of that, so a ranking of metals is the calculation's, and may not hold in real contacts. The 25 electron barriers that were calculated at 0.6 eV or less, with 1.5 eV or more for holes, were 0.5 eV too low on average. About a fifth of the library was added after this comparison: most of its magnets, ordered alloys and semimetals, every crystal of over 24 atoms, and those with Pr, Nd or a noble gas. Eleven electron barriers with those metals, seven of them Cr's, were then 0.77 eV off, or 0.43 without Cr on BN, which was 2.2 eV too low. Three more were stopped unfinished.", "properties": {"electron barrier": {"bar": "missed, with an error in a change of substrate of 0.63 eV, against a bar of 0.40 and 1.31 for predicting no change", "least_change_taken_as_resolved": "0.65 eV"}, "hole barrier": {"bar": "missed, with an error in a change of substrate of 0.80 eV, against a bar of 0.40 and 1.71 for predicting no change", "least_change_taken_as_resolved": "0.8 eV"}}, "failed": {"a barrier's change between two metals on one substrate": "an error of 0.44 eV, against a bar of 0.40 and 0.38 for predicting no change", "work of separation": "an error in a change of 1.04 J/m², against a bar of 0.45 and 0.54 for predicting no change"}}, "known_limit": "Against measurements of liquid metals on crystals with a gap, this method's works of separation did worse than predicting no change. They are those of ideal, clean faces, and can be many times the measured ones, above all on diamond, SiC and nitrides.", "warnings": ["Spin–orbit coupling may close or invert SrBiO₃'s gap, which these edges don't allow for, so they may be out by a few tenths of an eV.", "Nothing tests how far the two crystals would react in time, or whether this interface could be grown. Other faces, endings or oxygen contents can give very different values."], "caution": "Some of these results are doubtful; see the notes after them.", "substrate": {"formula": "SrBiO3", "space_group": "P2_1/c", "lattice_lengths_A": [5.937, 6.121, 10.35], "face": "(10-1)", "cells_in_the_ending": 1, "outer_planes_before_relaxing": "O₂, O at 0.6 Å, Sr₂Bi₂ at 1.3 Å, O at 1.9 Å", "on_the_relaxed_bare_face": "each element's outermost atom lies at a depth of 0.0 Å for O, 0.6 Å for Sr and 0.7 Å for Bi", "hse06_gap_eV": 1.09, "r2scan_rvv10_gap_without_spin_orbit_coupling_eV": 0.68, "spin_orbit_coupling_included": true, "bare_ionisation_energy_eV": 5.24, "bare_electron_affinity_eV": 4.15}, "film": {"formula": "TaAs", "space_group": "I4_1md", "lattice_lengths_A": [3.437, 3.437, 11.67], "face": "(101)", "cells_in_the_ending": 1, "outer_planes_before_relaxing": "As, Ta at 0.6 Å, Ta at 1.4 Å, As at 2.5 Å", "on_the_relaxed_bare_face": "each element's outermost atom lies at a depth of 0.0 Å for As and 0.8 Å for Ta", "note": "The lattice lengths are the unstrained crystal's, and the bare levels the strained film's.", "bare_work_function_eV": 4.7}, "fit": "5 cells of TaAs(101) on 2 of SrBiO₃(10-1), with [1-5-1] along [111], in 103.8 Å² and 240 atoms; the film is strained by +0.6% and −1.3% in the plane and +0.5% along its normal", "values": {"electron_barrier_eV": -0.02, "hole_barrier_eV": 1.11, "work_of_separation_J_per_m2": 3.8, "shortest_distance_across_A": 1.91, "interface_dipole_eV": 0.58}, "standard_errors": {"electron_barrier_eV": 0.2, "hole_barrier_eV": 0.2, "interface_dipole_eV": 0.2}, "definitions": {"electron_barrier_eV": "The substrate's conduction edge less the Fermi level.", "hole_barrier_eV": "The Fermi level less the substrate's valence edge.", "work_of_separation_J_per_m2": "The energy to part the interface into two relaxed slabs, with the film still strained.", "shortest_distance_across_A": "The shortest distance between an atom of the substrate and one of the film.", "interface_dipole_eV": "How far joining raises the film's levels against the substrate's, from where a common vacuum level puts them.", "standard_errors": "Rough allowances for tied endings, a field in a slab, charge in r²SCAN's bands or a semimetal's gap on the k-mesh. They aren't statistical, and leave out the method's own error."}, "search": ["the learned potential PET-MAD, with D3's dispersion, relaxed 64 placings of 4 pairs of endings, and has a work of separation of 3.92 J/m² for this one", "SrBiO₃ ends, before relaxing and in one cell of its face, in O₂, O at 0.6 Å, Sr₂Bi₂ at 1.3 Å, O at 1.9 Å", "TaAs ends, before relaxing and in one cell of its face, in As, Ta at 0.6 Å, Ta at 1.4 Å, As at 2.5 Å"], "other_endings": ["in the same DFT with SrBiO₃ ending in O, O at 0.6 Å, O at 1.2 Å, Sr₂Bi₂ at 1.9 Å (the cut goes through a plane of O₂, and leaves it partly filled, with O), which ranks 0.35 J/m² behind: electron barrier 0.20 eV, hole barrier 0.89 eV, dipole +0.42 eV and work of separation 3.47 J/m², with a bare ionisation energy of 5.18 eV for SrBiO₃ and Ta–O nearest across (its joined cell's furthest atom, of O, moved 2.66 Å; less sure, for a rearranged joined cell and the start of a reaction or of mixing)"], "bonding": "shortest distance across 1.91 Å (Ta–O, the film's atom first); contacts within 1.17 times their covalent radii and 0.7 Å of both atoms' shortest: Ta–O 15.4 per nm² at 1.91–2.30 Å, As–Sr 4.8 per nm² at 3.30–3.56 Å", "structure": {"cell_A": [[6.121, 8.479, 0.0], [-6.121, 8.479, 0.0], [0.0, 0.0, 50.4]], "symbols": "O O O Sr Bi Bi Sr O O O O O O Sr Bi Bi Sr O O O O O O Sr Bi Bi Sr O O O O O O Sr Bi Bi Sr O O O O O O Sr Bi Bi Sr O O O O O O Sr Bi Bi Sr O O O O O O Sr Bi Bi Sr O O O O O O Sr Bi Bi Sr O O O O O O Sr Bi Bi Sr O O O O O O Sr Bi Bi Sr O O O O O O Sr Bi Bi Sr O O O O O O Sr Bi Bi Sr O O O O O O Sr Bi Bi Sr O O O O O O Sr Bi Bi Sr O O O O O O Sr Bi Bi Sr O O O O O O Sr Bi Bi Sr O O O As Ta Ta As As Ta Ta As As Ta Ta As As Ta Ta As As Ta Ta As As Ta Ta As As Ta Ta As As Ta Ta As As Ta Ta As As Ta Ta As As Ta Ta As As Ta Ta As As Ta Ta As As Ta Ta As As Ta Ta As As Ta Ta As As Ta Ta As As Ta Ta As As Ta Ta As As Ta Ta As", "substrate_atoms": 160, "positions_from_the_learned_potential_A": [[0.7, 8.38, 6.72], [0.89, 4.29, 6.89], [-2.99, 10.67, 7.06], [-0.38, 14.82, 7.58], [2.75, 4.16, 7.72], [2.61, 8.49, 7.44], [-0.37, 2.08, 7.28], [3.15, 6.23, 7.8], [-1.41, 12.44, 8.65], [-1.21, 8.92, 8.93], [2.04, 3.9, 9.62], [-4.21, 8.79, 9.46], [0.26, 6.44, 9.93], [-2.71, 10.5, 10.48], [0.01, 8.47, 10.52], [-0.01, 4.21, 10.54], [2.78, 6.35, 10.57], [-0.18, 10.49, 11.15], [4.36, 7.99, 11.64], [-1.89, 13.16, 11.78], [1.17, 8.04, 12.25], [1.3, 4.73, 12.39], [-3.32, 10.7, 12.88], [-0.31, 14.84, 13.42], [-3.06, 12.72, 13.5], [3.06, 8.48, 13.5], [0.31, 2.11, 13.58], [3.32, 6.26, 14.12], [-1.3, 12.23, 14.61], [-1.17, 8.92, 14.75], [1.89, 3.8, 15.22], [-4.36, 8.97, 15.36], [0.26, 6.46, 15.85], [-2.75, 10.61, 16.39], [-0.0, 8.48, 16.47], [-0.0, 4.24, 16.47], [2.75, 6.35, 16.55], [-0.26, 10.5, 17.09], [4.36, 7.99, 17.58], [-1.89, 13.16, 17.72], [1.17, 8.04, 18.19], [1.3, 4.73, 18.33], [-3.32, 10.7, 18.82], [-0.31, 14.84, 19.36], [-3.06, 12.72, 19.44], [3.06, 8.48, 19.44], [0.31, 2.11, 19.52], [3.32, 6.26, 20.05], [-1.3, 12.23, 20.54], [-1.17, 8.92, 20.69], [1.89, 3.8, 21.16], [-4.36, 8.97, 21.3], [0.26, 6.46, 21.79], [-2.75, 10.61, 22.33], [-0.0, 8.48, 22.41], [-0.0, 4.24, 22.41], [2.75, 6.35, 22.48], [-0.26, 10.5, 23.02], [4.36, 7.99, 23.51], [-1.89, 13.16, 23.66], [1.17, 8.04, 24.12], [1.1, 4.59, 24.46], [-3.36, 10.56, 24.67], [-0.33, 14.82, 25.28], [3.03, 4.28, 25.39], [3.01, 8.56, 25.27], [0.33, 2.22, 25.4], [3.27, 6.41, 25.88], [-0.93, 12.47, 26.86], [-1.21, 9.15, 26.84], [2.16, 4.36, 27.87], [-4.48, 9.48, 27.21], [-0.21, 6.26, 27.85], [-2.6, 10.84, 28.17], [-5.78, 8.49, 28.5], [0.28, 4.35, 28.67], [3.08, 6.72, 28.22], [-0.43, 10.74, 29.48], [4.88, 7.28, 30.97], [-1.3, 12.63, 31.01], [-5.42, 8.38, 6.72], [0.89, 12.77, 6.89], [3.13, 10.67, 7.06], [-0.38, 6.35, 7.58], [2.75, 12.63, 7.72], [-3.51, 8.49, 7.44], [-0.37, 10.56, 7.28], [-2.97, 6.23, 7.8], [-1.41, 3.96, 8.65], [4.91, 8.92, 8.93], [2.04, 12.38, 9.62], [1.91, 8.79, 9.46], [0.26, 14.92, 9.93], [3.41, 10.5, 10.48], [-6.11, 8.47, 10.52], [-0.01, 12.69, 10.54], [-3.34, 6.35, 10.57], [-0.18, 2.01, 11.15], [-1.76, 7.99, 11.64], [-1.89, 4.68, 11.78], [-4.95, 8.04, 12.25], [1.3, 13.21, 12.39], [2.8, 10.7, 12.88], [-0.31, 6.37, 13.42], [3.06, 12.72, 13.5], [-3.06, 8.48, 13.5], [0.31, 10.59, 13.58], [-2.8, 6.26, 14.12], [-1.3, 3.75, 14.61], [4.95, 8.92, 14.75], [1.89, 12.28, 15.22], [1.76, 8.97, 15.36], [0.26, 14.94, 15.85], [3.37, 10.61, 16.39], [-0.0, 16.96, 16.47], [-0.0, 12.72, 16.47], [-3.37, 6.35, 16.55], [-0.26, 2.02, 17.09], [-1.76, 7.99, 17.58], [-1.89, 4.68, 17.72], [-4.95, 8.04, 18.19], [1.3, 13.21, 18.33], [2.8, 10.7, 18.82], [-0.31, 6.37, 19.36], [3.06, 12.72, 19.44], [-3.06, 8.48, 19.44], [0.31, 10.59, 19.52], [-2.8, 6.26, 20.05], [-1.3, 3.75, 20.54], [4.95, 8.92, 20.69], [1.89, 12.28, 21.16], [1.76, 8.97, 21.3], [0.26, 14.94, 21.79], [3.37, 10.61, 22.33], [-0.0, 16.96, 22.41], [-0.0, 12.72, 22.41], [-3.37, 6.35, 22.48], [-0.26, 2.02, 23.02], [-1.76, 7.99, 23.51], [-1.89, 4.68, 23.66], [-4.95, 8.04, 24.12], [1.24, 13.21, 24.39], [2.55, 10.61, 24.61], [-0.34, 6.39, 25.25], [3.05, 12.7, 25.38], [-3.1, 8.51, 25.34], [0.21, 10.72, 25.4], [-2.66, 6.32, 26.05], [-0.92, 3.29, 27.34], [4.66, 8.59, 27.48], [2.02, 12.4, 27.78], [1.77, 8.81, 27.4], [0.78, 15.07, 27.68], [3.36, 10.51, 28.54], [-0.01, 8.45, 28.43], [0.2, 13.05, 28.52], [-2.83, 6.02, 28.36], [-1.27, 2.2, 30.92], [-1.29, 8.8, 31.0], [-1.27, 5.69, 30.98], [-3.72, 10.72, 43.68], [0.3, 9.01, 42.37], [-3.28, 9.02, 41.7], [-1.32, 10.71, 41.18], [1.51, 2.23, 40.21], [-0.88, 9.01, 39.18], [-4.19, 9.02, 38.32], [-2.3, 10.71, 37.8], [0.51, 2.23, 36.97], [-1.86, 9.01, 35.85], [-5.13, 9.02, 35.07], [-3.26, 10.71, 34.43], [-0.41, 9.05, 33.69], [-2.74, 9.03, 32.46], [-0.34, 10.71, 31.36], [-4.24, 10.7, 31.01], [2.41, 5.63, 43.68], [0.3, 12.4, 42.37], [-3.28, 12.41, 41.7], [-1.32, 14.1, 41.18], [1.51, 5.62, 40.21], [-0.88, 12.41, 39.18], [1.93, 3.93, 38.32], [3.82, 5.62, 37.8], [0.51, 5.62, 36.97], [-1.86, 12.41, 35.85], [0.99, 3.92, 35.07], [2.86, 5.62, 34.42], [-0.41, 12.37, 33.69], [-2.75, 12.39, 32.46], [-0.06, 14.15, 31.8], [1.9, 5.67, 31.12], [2.41, 9.02, 43.68], [0.3, 15.8, 42.37], [2.84, 7.32, 41.7], [4.8, 9.01, 41.18], [1.51, 9.02, 40.21], [5.24, 7.32, 39.18], [1.93, 7.32, 38.32], [3.82, 9.01, 37.8], [0.51, 9.01, 36.97], [4.25, 7.32, 35.86], [0.97, 7.32, 35.05], [2.85, 9.02, 34.43], [-0.41, 15.83, 33.71], [3.39, 7.34, 32.48], [-0.07, 0.53, 31.74], [1.9, 8.99, 31.07], [2.41, 12.41, 43.68], [0.3, 2.23, 42.37], [2.84, 10.71, 41.7], [-1.32, 3.93, 41.18], [1.51, 12.41, 40.21], [-0.88, 2.23, 39.18], [1.93, 10.71, 38.32], [-2.3, 3.93, 37.8], [0.51, 12.4, 36.97], [4.26, 10.71, 35.86], [0.98, 10.71, 35.09], [2.85, 12.39, 34.44], [-0.4, 2.23, 33.69], [3.42, 10.7, 32.47], [-0.08, 3.92, 31.75], [1.91, 12.4, 31.14], [-3.72, 7.32, 43.68], [0.3, 5.62, 42.37], [-3.28, 5.62, 41.7], [-1.32, 7.32, 41.18], [-4.61, 7.32, 40.21], [-0.88, 5.62, 39.18], [1.93, 14.1, 38.32], [-2.3, 7.32, 37.8], [0.51, 15.8, 36.97], [-1.87, 5.62, 35.86], [0.97, 14.1, 35.06], [-3.26, 7.32, 34.42], [-0.42, 5.59, 33.72], [-2.74, 5.6, 32.5], [-0.07, 7.26, 31.82], [-4.2, 7.29, 31.07]], "relaxed_positions_A": [[0.7, 8.38, 6.72], [0.89, 4.29, 6.89], [-2.99, 10.67, 7.06], [-0.38, 14.82, 7.58], [2.75, 4.16, 7.72], [2.61, 8.49, 7.44], [-0.37, 2.08, 7.28], [3.15, 6.23, 7.8], [-1.41, 12.44, 8.65], [-1.21, 8.92, 8.93], [2.04, 3.9, 9.62], [-4.21, 8.79, 9.46], [0.26, 6.44, 9.93], [-2.71, 10.5, 10.48], [0.01, 8.47, 10.52], [-0.01, 4.21, 10.54], [2.78, 6.35, 10.57], [-0.18, 10.49, 11.15], [4.36, 7.99, 11.64], [-1.89, 13.16, 11.78], [1.17, 8.04, 12.25], [1.3, 4.73, 12.39], [-3.32, 10.7, 12.88], [-0.31, 14.84, 13.42], [-3.06, 12.72, 13.5], [3.06, 8.48, 13.5], [0.31, 2.11, 13.58], [3.32, 6.26, 14.12], [-1.3, 12.23, 14.61], [-1.17, 8.92, 14.75], [1.89, 3.8, 15.22], [-4.36, 8.97, 15.36], [0.26, 6.46, 15.85], [-2.75, 10.61, 16.39], [0.0, 8.48, 16.47], [0.0, 4.24, 16.47], [2.75, 6.35, 16.55], [-0.26, 10.5, 17.09], [4.36, 7.99, 17.58], [-1.89, 13.16, 17.72], [1.17, 8.04, 18.19], [1.3, 4.73, 18.33], [-3.32, 10.7, 18.82], [-0.31, 14.84, 19.36], [-3.06, 12.72, 19.44], [3.06, 8.48, 19.44], [0.31, 2.11, 19.52], [3.32, 6.26, 20.05], [-1.3, 12.23, 20.54], [-1.17, 8.92, 20.69], [1.89, 3.8, 21.16], [-4.36, 8.97, 21.3], [0.26, 6.46, 21.79], [-2.75, 10.61, 22.33], [0.0, 8.48, 22.41], [0.0, 4.24, 22.41], [2.75, 6.35, 22.48], [-0.26, 10.5, 23.02], [4.36, 7.99, 23.51], [-1.89, 13.16, 23.66], [1.17, 8.04, 24.12], [1.1, 4.57, 24.45], [-3.37, 10.54, 24.65], [-0.35, 14.83, 25.3], [3.03, 4.26, 25.39], [3.01, 8.57, 25.26], [0.32, 2.21, 25.4], [3.25, 6.39, 25.87], [-0.92, 12.47, 26.86], [-1.22, 9.18, 26.83], [2.16, 4.36, 27.88], [-4.46, 9.48, 27.21], [-0.13, 6.27, 27.85], [-2.59, 10.86, 28.2], [-5.77, 8.49, 28.48], [0.29, 4.35, 28.69], [3.05, 6.72, 28.22], [-0.41, 10.75, 29.48], [4.85, 7.29, 30.93], [-1.34, 12.64, 30.96], [-5.42, 8.38, 6.72], [0.89, 12.77, 6.89], [3.13, 10.67, 7.06], [-0.38, 6.35, 7.58], [2.75, 12.63, 7.72], [-3.51, 8.49, 7.44], [-0.37, 10.56, 7.28], [-2.97, 6.23, 7.8], [-1.41, 3.96, 8.65], [4.91, 8.92, 8.93], [2.04, 12.38, 9.62], [1.91, 8.79, 9.46], [0.26, 14.92, 9.93], [3.41, 10.5, 10.48], [-6.11, 8.47, 10.52], [-0.01, 12.69, 10.54], [-3.34, 6.35, 10.57], [-0.18, 2.01, 11.15], [-1.76, 7.99, 11.64], [-1.89, 4.68, 11.78], [-4.95, 8.04, 12.25], [1.3, 13.21, 12.39], [2.8, 10.7, 12.88], [-0.31, 6.37, 13.42], [3.06, 12.72, 13.5], [-3.06, 8.48, 13.5], [0.31, 10.59, 13.58], [-2.8, 6.26, 14.12], [-1.3, 3.75, 14.61], [4.95, 8.92, 14.75], [1.89, 12.28, 15.22], [1.76, 8.97, 15.36], [0.26, 14.94, 15.85], [3.37, 10.61, 16.39], [0.0, 16.96, 16.47], [0.0, 12.72, 16.47], [-3.37, 6.35, 16.55], [-0.26, 2.02, 17.09], [-1.76, 7.99, 17.58], [-1.89, 4.68, 17.72], [-4.95, 8.04, 18.19], [1.3, 13.21, 18.33], [2.8, 10.7, 18.82], [-0.31, 6.37, 19.36], [3.06, 12.72, 19.44], [-3.06, 8.48, 19.44], [0.31, 10.59, 19.52], [-2.8, 6.26, 20.05], [-1.3, 3.75, 20.54], [4.95, 8.92, 20.69], [1.89, 12.28, 21.16], [1.76, 8.97, 21.3], [0.26, 14.94, 21.79], [3.37, 10.61, 22.33], [0.0, 16.96, 22.41], [0.0, 12.72, 22.41], [-3.37, 6.35, 22.48], [-0.26, 2.02, 23.02], [-1.76, 7.99, 23.51], [-1.89, 4.68, 23.66], [-4.95, 8.04, 24.12], [1.23, 13.22, 24.38], [2.54, 10.6, 24.58], [-0.32, 6.38, 25.27], [3.05, 12.7, 25.38], [-3.1, 8.5, 25.35], [0.21, 10.73, 25.4], [-2.62, 6.3, 26.07], [-0.9, 3.34, 27.32], [4.69, 8.6, 27.39], [2.0, 12.38, 27.76], [1.75, 8.85, 27.38], [0.79, 15.08, 27.65], [3.38, 10.51, 28.5], [-0.02, 8.48, 28.43], [0.2, 13.05, 28.52], [-2.81, 5.99, 28.37], [-1.29, 2.18, 30.9], [-1.32, 8.8, 30.95], [-1.31, 5.69, 30.94], [-3.71, 10.72, 43.67], [0.3, 9.01, 42.36], [-3.28, 9.02, 41.69], [-1.32, 10.71, 41.17], [1.51, 2.23, 40.2], [-0.88, 9.01, 39.17], [-4.18, 9.02, 38.31], [-2.3, 10.71, 37.79], [0.51, 2.23, 36.96], [-1.86, 9.02, 35.83], [-5.13, 9.02, 35.04], [-3.26, 10.71, 34.41], [-0.41, 9.07, 33.65], [-2.75, 9.01, 32.45], [-0.29, 10.72, 31.39], [-4.25, 10.71, 31.04], [2.41, 5.63, 43.67], [0.3, 12.4, 42.36], [-3.28, 12.41, 41.69], [-1.32, 14.1, 41.17], [1.51, 5.62, 40.2], [-0.88, 12.41, 39.17], [1.94, 3.93, 38.31], [3.82, 5.62, 37.79], [0.51, 5.62, 36.96], [-1.86, 12.4, 35.83], [0.99, 3.92, 35.04], [2.86, 5.63, 34.41], [-0.41, 12.35, 33.65], [-2.76, 12.41, 32.44], [-0.12, 14.17, 31.78], [1.87, 5.68, 31.12], [2.41, 9.02, 43.67], [0.3, 15.8, 42.36], [2.84, 7.32, 41.69], [4.8, 9.01, 41.17], [1.51, 9.02, 40.2], [5.24, 7.32, 39.17], [1.94, 7.32, 38.31], [3.82, 9.01, 37.79], [0.51, 9.01, 36.96], [4.25, 7.32, 35.85], [0.97, 7.33, 35.02], [2.85, 9.03, 34.41], [-0.43, 15.81, 33.71], [3.39, 7.34, 32.48], [-0.09, 0.53, 31.75], [1.9, 8.98, 31.05], [2.41, 12.41, 43.67], [0.3, 2.23, 42.36], [2.84, 10.71, 41.69], [-1.32, 3.93, 41.17], [1.51, 12.41, 40.2], [-0.88, 2.23, 39.17], [1.94, 10.71, 38.31], [-2.3, 3.93, 37.79], [0.51, 12.4, 36.96], [4.26, 10.71, 35.85], [0.98, 10.71, 35.07], [2.85, 12.38, 34.41], [-0.42, 2.23, 33.69], [3.41, 10.7, 32.43], [-0.09, 3.93, 31.76], [1.91, 12.41, 31.13], [-3.71, 7.32, 43.67], [0.3, 5.62, 42.36], [-3.28, 5.62, 41.69], [-1.32, 7.32, 41.17], [-4.61, 7.32, 40.2], [-0.88, 5.62, 39.17], [1.94, 14.1, 38.31], [-2.3, 7.32, 37.79], [0.51, 15.8, 36.96], [-1.87, 5.62, 35.85], [0.97, 14.09, 35.03], [-3.26, 7.32, 34.41], [-0.44, 5.61, 33.72], [-2.74, 5.61, 32.49], [-0.12, 7.26, 31.79], [-4.22, 7.28, 31.07]], "largest_force_eV_per_A": 0.053}, "notes_on_the_results": {"warnings": ["The Fermi level has reached r²SCAN's own conduction band, whose carriers hold it back, so the barriers are less sure. The edges are read just behind the relaxed atoms.", "A negative barrier's size isn't reliable, since the edges were corrected after the charge had settled, and the k-mesh misses the band's extremum. It means that there is little or no barrier, and that the other is about the gap.", "TaAs has few states at its Fermi level, which its faces, strain or doping can therefore move, and it's calculated without spin–orbit coupling.", "The joined cell has rearranged, moving an atom of O in SrBiO₃ by 2.2 Å, and another search could end elsewhere.", "The crystals have begun to react or mix, and the values include that. These atoms have lost at least half of their shortest bonds to their own crystal, and are bonded to the other: 4 O of SrBiO₃ (from Bi to Ta) and 1 O of SrBiO₃ (from Sr to Ta)."]}, "run_times": ["structure search with the learned potential PET-MAD and D3 (240 atoms): 825 s on 16 vCPUs (AMD EPYC).", "r²SCAN+rVV10 potentials and edges of a bulk crystal in our DFT code (20 atoms): 9 s on 16 vCPUs (AMD EPYC).", "HSE06 band edges of a bulk crystal in our DFT code (20 atoms): 9 s on 60 vCPUs (AMD EPYC).", "r²SCAN+rVV10 relaxation of a slab in our DFT code, 5 runs (80 to 240 atoms): 104 to 1,394 s each on 16 vCPUs (AMD EPYC, Intel Xeon).", "r²SCAN+rVV10 single point of a slab in our DFT code, 3 runs (160 to 240 atoms): 228 to 814 s each on 60 vCPUs (Intel Xeon).", "r²SCAN+rVV10 single point of a slab in our DFT code, 2 runs (80 to 160 atoms): 145 to 354 s each on 16 vCPUs (AMD EPYC)."]}